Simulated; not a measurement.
{"film": "amorphous In–Ga oxide (In:Ga = 1:2)", "defect": "one H in an oxygen vacancy", "series": "Single H atoms in oxygen vacancies in amorphous In–Ga oxide (In:Ga = 1:2), from site to site", "method": "Plane-wave PAW DFT in our DFT code, at the one k-point (¼, ¼, ¼) and at the film's own fixed lattice. r²SCAN found the structures, with the middle of a smooth cutoff at 330 eV in the searches and then at 540 eV. HSE06, DD-PBE0 and HISS are single points at those structures, at 510 eV. DD-PBE0 has 1/ε∞ = 0.284 of exact exchange, by the film's calculated ε∞, and HISS is a double range-separated hybrid. An even number of electrons was relaxed without spin, and then tested for a lower magnetic state in r²SCAN, but in the hybrids only at saddles with a narrow gap. \"HSE06, relaxed\" is no single point, but has each structure converged again in HSE06. At each charge DFT relaxed starting structures about the site, and for a full shell that stayed there a learned potential proposed more. The lowest form at the site was taken, which needn't be the lowest in the cell. Where hops were searched, it then settled, step by step, into any lower minimum that it reaches with its electrons kept, either over less than 0.2 eV or, if that minimum is no hop away, by a way no higher than its lowest hop. Values are for the settled form unless they say otherwise. Only forms with the H on metal were searched, and a hydroxyl beside trapped electrons may lie lower. Further electrons count as the defect's if a metal within 4.2 Å of the H has a good share of them, so their trap may be a new bond beside it. Some starts at −1 moved metals or an O by 1 to 3 Å to make room for one, and how fast such a form arises is unknown. The learned potential followed up only the first round of those starts, and only where that gave a new or lower form. A hop moves an O or H by over 1.5 Å to another site, or changes what an H is bonded to. It keeps any trapped electrons at every minimum and saddle on its way, and in r²SCAN has a barrier back of at least 0.15 eV. Its barrier is r²SCAN's highest saddle over the start, with no zero-point energy or correction for images. Where it has several, those within 0.1 eV of that one were tested too, and some lower ones, as where its prefactor is large. Its rate adds the waiting time over any of them that lengthens the wait by a quarter or more in some method. An untested one may still be the slowest. A rate is along that one way, and counts no time in any minimum but the start. A hop's end may fall further. A single hop may be undone, so these aren't the activation energies of diffusion. Climbing-image nudged elastic bands (NEBs) ran towards the likeliest neighbouring minima. A saddle was sought at each hump, and any that converged was relaxed down both sides, until saddles, or NEBs with no hump, joined the two ends, or a few rounds had run. The lowest hops found are given, with each sort of end in turn. Rates are from harmonic transition-state theory with quantum modes and no thermal expansion, times Skodje and Truhlar's tunnelling factor for a parabolic barrier. A prefactor is one saddle's rate divided by exp(−barrier/kT), so it includes the zero-point energy, which the barrier leaves out. Every method's rate has r²SCAN's prefactor, in which any other mode within 15 cm⁻¹ of zero counts as 15. The modes are the whole cell's, at the lower cutoff. Structures and charges are r²SCAN's. In, Ga and Zn count as bonded to O within 2.65, 2.35 and 2.5 Å, and to H within 2.45, 2.2 and 2.25. A bond to O is broken or made if it passes that by 0.15 Å on both sides. Coordinates are in Å from the O, the vacant site, the H or the middle of two H.", "film's_making": "The film is modelled by 8 cubic, periodic and stoichiometric cells of 180 atoms, with no surface and no hydrogen of their own. A learned potential cooled each from a melt, at 10 K/ps from 1,900 to 700 K, at no pressure. r²SCAN relaxed the cells to zero pressure, though a cube keeps a shear stress of about 1 GPa, and aged them: it put a vacancy (neutral, and +2) or a proton at each O, or a hydride beside each metal atom, relaxed, undid that and relaxed again, and kept any form that was over 0.04 eV lower with no O–O or metal–metal bond. A wider search can still find lower ones. A sputtered or ALD film isn't made so, and its structure may differ.", "known_errors": "At 34 sites r²SCAN's search was repeated with twice the effort and another seed. Of their 50 lowest barriers, 37 stayed within 0.05 eV. The rest moved by a median of 24%, and three several-fold, mostly as the defect began in another form. At the full cutoff and with opposite finite differences, 12 hops' r²SCAN prefactors moved by 0.08 of a decade (root mean square; 20%), but the harmonic approximation itself wasn't tested. Converged again in cells eight times as large, in r²SCAN at the lower cutoff, 61 barriers moved by 0.10 eV (root mean square; 12% of their mean), and most where the defect rearranges the film widely. Nine more had saddles whose filled level lay over r²SCAN's conduction edge or within 0.3 eV of it, and at least four of those ionised. Even with their electrons kept at the defect, the nine fell by 25% on average (17% in HSE06 at those structures), and two by over 75%. At the same structures, 31 r²SCAN barriers differed in VASP by 0.05 eV (root mean square; 6%). Against the RPA at the same structures, 36 barriers of defects with H were on average 12% lower in r²SCAN, and 7 to 8% in HSE06 and DD-PBE0, while HISS's scattered by 12%. For 24 of bare vacancies, the root mean square difference was 5% in HSE06 and DD-PBE0, 10% in r²SCAN and 14% in HISS.", "lab_check": "We found no measured barrier or rate that is known to be this defect's, so these values are unchecked. Models of films' anneals and transistors' drift that were built on like calculations have missed their tests against measurements.", "cell": {"atoms": "In24 Ga48 O108", "side_Å": 12.97, "film's_density_g/cm³": 5.82}, "site": "cell 3, site 99 (Ga3), an O that was chosen at random, apart from its cell's others", "charges": [{"charge": "+1", "start": {"vacant_O_site_in_the_perfect_film": {"its_metals_(and_how_many_O_each_has)": "Ga at 1.88 Å (4 O), Ga at 1.91 Å (4 O), Ga at 1.95 Å (4 O)", "Bader_charge_e": -1.33, "electron's_potential_energy_over_the_mean_at_O_eV": -0.55}, "hydrogen_is": "H on metal", "hydrogen": [{"nearest_O_Å": 2.39, "its_metals": "Ga at 1.59 Å (3 O), Ga at 2.03 Å (4 O)", "Bader_charge_e": -0.43}]}, "search": "36 relaxations at neighbouring places, 20 NEBs and 25 saddles", "ionising": "It can give electrons to the conduction band, as it becomes a hydroxyl. In r²SCAN the lowest such way found has its top 1.63 eV over the start. That is only an upper bound, and has no rate, since the band lies well over its true edge at this k-point.", "hops": [{"hop": "H moves among the metals", "saddles_on_the_way": 2, "H_moves_Å": [4.28], "film's_change": {"furthest_move": "O by 1.75 Å", "move_over_0.5_Å": "2 O and 1 Ga", "bonds_broken": "1 Ga–O", "bonds_made": "3 Ga–O"}, "saddle": {"its_unstable_mode_moves_most": "H", "hydrogen": [{"nearest_O_Å": 2.459, "its_metals": "In at 2.02 Å (6 O), Ga at 2.15 Å (5 O)", "Bader_charge_e": -0.46}], "atoms_within_3.5_Å_of_the_moving_H_xyz": "H 0.00 0.00 0.00; In -0.22 0.12 -2.00; Ga -0.78 0.45 1.95; O -2.07 -0.53 -1.21; O -1.44 1.81 0.85; O 1.19 1.02 1.98; O 2.18 0.67 -1.22; Ga 2.30 -1.14 -0.61; O 0.94 -1.73 -1.83; O 1.64 -2.08 0.92; Ga 1.93 -0.72 2.18; O 0.02 -1.23 2.75; O -2.56 -0.39 1.76; Ga 0.00 -2.71 1.58; In -3.12 0.72 0.05; Ga -0.38 3.19 0.44; O -1.06 -3.23 0.14; O -1.01 2.05 -2.64; O 3.35 -0.08 0.99", "imaginary_wavenumber_cm⁻¹": 234}, "end": {"hydrogen_is": "H on metal", "hydrogen": [{"nearest_O_Å": 2.468, "its_metals": "Ga at 1.75 Å (4 O), In at 1.93 Å (5 O)", "Bader_charge_e": -0.46}]}, "end_over_the_start_eV": {"r²SCAN": 0.51, "HSE06": 0.47, "DD-PBE0": 0.47, "HISS": 0.54, "HSE06, relaxed": 0.47}, "barrier_eV": {"r²SCAN": 1.14, "HSE06": 1.16, "DD-PBE0": 1.18, "HISS": 1.36, "HSE06, relaxed": 1.17}, "barrier's_range_across_methods": {"eV": 0.21, "percent_of_their_mean": 18}, "zero-point_change_eV": -0.06, "rates": {"100 °C": {"prefactor_THz": 24.0, "log10_of_the_rate_per_second": {"r²SCAN": -2.1, "HSE06": -2.3, "DD-PBE0": -2.6, "HISS": -4.9, "HSE06, relaxed": -2.4}, "range_in_decades": 2.9, "H's_rate_over_D's": 1.6}, "250 °C": {"prefactor_THz": 16.0, "log10_of_the_rate_per_second": {"r²SCAN": 2.2, "HSE06": 2.0, "DD-PBE0": 1.8, "HISS": 0.1, "HSE06, relaxed": 2.0}, "range_in_decades": 2.0, "H's_rate_over_D's": 1.4}, "400 °C": {"prefactor_THz": 13.0, "log10_of_the_rate_per_second": {"r²SCAN": 4.5, "HSE06": 4.4, "DD-PBE0": 4.3, "HISS": 2.9, "HSE06, relaxed": 4.4}, "range_in_decades": 1.6, "H's_rate_over_D's": 1.3}}}, {"hop": "from H on metal to a hydroxyl", "saddles_on_the_way": 1, "H_moves_Å": [2.22], "film's_change": {"furthest_move": "Ga by 0.50 Å"}, "saddle": {"its_unstable_mode_moves_most": "H", "hydrogen": [{"nearest_O_Å": 1.252, "next_O_Å": 2.77, "between_those_O_Å": 3.76, "nearest_O's_metals": "Ga at 1.89 Å (4 O), Ga at 2.07 Å (4 O), In at 2.19 Å (6 O)", "Bader_charge_e": 0.14}], "atoms_within_3.5_Å_of_the_moving_H_xyz": "H 0.00 0.00 0.00; O -0.93 0.84 0.05; Ga 1.41 -1.29 -0.12; Ga 0.88 1.80 0.33; Ga -2.04 0.26 1.46; O 0.61 -2.16 -1.62; O -0.88 -0.44 2.71; O -0.25 0.69 -2.86; In -1.42 1.98 -1.75; O 0.52 2.81 -1.16; O 0.45 2.40 1.98; O -1.15 -2.99 0.52; O -3.11 -1.01 0.61; O 3.21 -0.72 -0.53; Ga -1.15 -2.89 -1.36; O 2.74 2.03 0.47", "imaginary_wavenumber_cm⁻¹": 1286}, "end": {"hydrogen_is": "a hydroxyl", "hydrogen": [{"nearest_O_Å": 0.97, "next_O_Å": 2.54, "between_those_O_Å": 2.96, "nearest_O's_metals": "Ga at 1.90 Å (4 O), In at 2.20 Å (6 O), Ga at 2.34 Å (4 O)", "Bader_charge_e": 0.58}], "trapped_electrons": {"of_the_highest_filled_level": "Ga with 3 O has 22% (and gains 0.65 e), Ga with 4 O has 20% (and gains 0.54 e)", "closest_of_those_metals": "Ga–Ga at 2.66 Å, against 3.36 in the perfect film"}}, "end_over_the_start_eV": {"r²SCAN": 0.56, "HSE06": 0.55, "DD-PBE0": 0.6, "HISS": 0.79, "HSE06, relaxed": 0.55}, "barrier_eV": {"r²SCAN": 1.27, "HSE06": 1.31, "DD-PBE0": 1.36, "HISS": 1.56, "HSE06, relaxed": 1.31}, "barrier's_range_across_methods": {"eV": 0.28, "percent_of_their_mean": 21}, "zero-point_change_eV": -0.09, "rates": {"100 °C": {"prefactor_THz": 790.0, "log10_of_the_rate_per_second": {"r²SCAN": -2.3, "HSE06": -2.7, "DD-PBE0": -3.5, "HISS": -6.1, "HSE06, relaxed": -2.8}, "range_in_decades": 3.8, "H's_rate_over_D's": 4.2}, "250 °C": {"prefactor_THz": 220.0, "log10_of_the_rate_per_second": {"r²SCAN": 2.1, "HSE06": 1.8, "DD-PBE0": 1.2, "HISS": -0.7, "HSE06, relaxed": 1.7}, "range_in_decades": 2.7, "H's_rate_over_D's": 2.3}, "400 °C": {"prefactor_THz": 140.0, "log10_of_the_rate_per_second": {"r²SCAN": 4.6, "HSE06": 4.4, "DD-PBE0": 3.9, "HISS": 2.5, "HSE06, relaxed": 4.3}, "range_in_decades": 2.1, "H's_rate_over_D's": 1.9}}}, {"hop": "from H on metal to a hydroxyl", "saddles_on_the_way": 1, "H_moves_Å": [2.43], "film's_change": {"furthest_move": "Ga by 1.43 Å", "move_over_0.5_Å": "2 Ga and 3 O", "bonds_broken": "3 Ga–O", "bonds_made": "2 In–O and 2 Ga–O"}, "saddle": {"its_unstable_mode_moves_most": "H", "hydrogen": [{"nearest_O_Å": 1.348, "next_O_Å": 2.63, "between_those_O_Å": 3.08, "nearest_O's_metals": "Ga at 1.97 Å (5 O), Ga at 1.99 Å (5 O), In at 2.36 Å (5 O)", "its_metals": "Ga at 1.77 Å (3 O)", "Bader_charge_e": 0.07}], "atoms_within_3.5_Å_of_the_moving_H_xyz": "H 0.00 0.00 0.00; O 0.93 0.45 0.86; Ga -0.13 -0.88 -1.53; Ga 2.02 1.00 -0.71; In -0.86 1.54 1.95; O 1.60 -0.19 -2.08; O 0.29 -2.57 -0.81; Ga -0.87 2.42 -1.11; O -2.52 0.16 1.24; O 1.01 2.56 -1.02; Ga 1.48 -0.42 2.54; Ga -3.03 0.03 -0.50; O -0.24 0.06 3.19; O -2.45 1.44 -1.47; O -1.17 3.03 0.56; O -2.70 -2.05 -0.86", "imaginary_wavenumber_cm⁻¹": 1279}, "end": {"hydrogen_is": "a hydroxyl", "hydrogen": [{"nearest_O_Å": 0.971, "next_O_Å": 2.45, "between_those_O_Å": 3.18, "nearest_O's_metals": "Ga at 1.95 Å (5 O), In at 2.20 Å (6 O)", "Bader_charge_e": 0.59}], "trapped_electrons": {"of_the_highest_filled_level": "Ga with 3 O has 22% (and gains 0.65 e), Ga with 3 O has 19% (and gains 0.55 e)", "closest_of_those_metals": "Ga–Ga at 2.55 Å, against 3.47 in the perfect film"}}, "end_over_the_start_eV": {"r²SCAN": 0.4, "HSE06": 0.36, "DD-PBE0": 0.38, "HISS": 0.51, "HSE06, relaxed": 0.35}, "barrier_eV": {"r²SCAN": 1.72, "HSE06": 1.76, "DD-PBE0": 1.81, "HISS": 2.03, "HSE06, relaxed": 1.76}, "barrier's_range_across_methods": {"eV": 0.31, "percent_of_their_mean": 17}, "zero-point_change_eV": -0.07, "rates": {"100 °C": {"prefactor_THz": 330.0, "log10_of_the_rate_per_second": {"r²SCAN": -8.7, "HSE06": -9.2, "DD-PBE0": -9.9, "HISS": -12.9, "HSE06, relaxed": -9.2}, "range_in_decades": 4.1, "H's_rate_over_D's": 3.9}, "250 °C": {"prefactor_THz": 100.0, "log10_of_the_rate_per_second": {"r²SCAN": -2.5, "HSE06": -2.9, "DD-PBE0": -3.4, "HISS": -5.5, "HSE06, relaxed": -2.9}, "range_in_decades": 3.0, "H's_rate_over_D's": 2.2}, "400 °C": {"prefactor_THz": 68.0, "log10_of_the_rate_per_second": {"r²SCAN": 1.0, "HSE06": 0.7, "DD-PBE0": 0.3, "HISS": -1.3, "HSE06, relaxed": 0.7}, "range_in_decades": 2.3, "H's_rate_over_D's": 1.8}}}]}], "note_on_the_runs": "A run of rough relaxations has up to four, with the time of all and the steps of the longest.", "run_times": ["rough r²SCAN relaxations of a search, in our DFT code, 9 runs (180 atoms): 260 to 495 s each on 8 vCPUs (AMD EPYC).", "rough r²SCAN bands, with their saddles and descents, in our DFT code, 20 runs (180 atoms): 164 to 1,413 s each on 8 vCPUs (AMD EPYC).", "r²SCAN saddle search and single point, in our DFT code, 4 runs (180 atoms): 319 to 385 s each on 8 vCPUs (AMD EPYC, Intel Xeon).", "single points in HSE06, DD-PBE0, HISS, with the search for lower states, in our DFT code, 6 runs (180 atoms): 793 to 2,069 s each on 16 vCPUs (AMD EPYC, Intel Xeon).", "HSE06 saddle search and single point, in our DFT code, 3 runs (180 atoms): 1,352 to 1,837 s each on 16 vCPUs (AMD EPYC, Intel Xeon).", "r²SCAN relaxation and single point, in our DFT code, 3 runs (180 atoms): 312 to 366 s each on 8 vCPUs (Intel Xeon).", "HSE06 relaxation and single point, in our DFT code, 3 runs (180 atoms): 508 to 1,397 s each on 16 vCPUs (AMD EPYC, Intel Xeon).", "the whole cell's rough r²SCAN force constants, by finite differences, in our DFT code, 2 runs (180 atoms): 218 to 266 s each on one H100.", "the whole cell's rough r²SCAN force constants, by finite differences, in our DFT code, 2 runs (180 atoms): 12,661 to 12,945 s each on 4 vCPUs (AMD EPYC)."]}